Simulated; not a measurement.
{"material": "P6/mmm YSi₂(10-10) on P-3m1 La₂O₂Se(01-11)", "family": "metals on semiconductors and insulators", "design": {"substrate": "La2O2Se", "film": "YSi2 P6/mmm", "fit": 1}, "method": "One abrupt interface between two stoichiometric slabs in vacuum, at 0 K, with the film strained to the substrate. Indices are on the axes of each space group's standard setting. Each crystal was relaxed beforehand in r²SCAN+rVV10 in VASP. The learned potential PET-MAD ranked its faces and endings, and with D3 chose the arrangement, and but for magnetic metals and some other magnets set the film's thinning and inner displacements and each slab's far face, which DFT holds as they are. r²SCAN+rVV10 in our DFT code (PAW, 480 eV, dipole correction) relaxed up to 6 Å on each side of the interface, and the same atoms of each slab alone, for up to three pairs of endings. The values are those of the pair with the highest work of separation less the cost of its two cuts, which is the potential's less what the bare slabs gain in DFT. Band edges are those of the unstrained bulk crystals in HSE06, plus any spin–orbit shift from r²SCAN in VASP, lined up by the atoms' potentials in each slab's middle, and followed to the interface along any field there.", "check_against_measurements": {"summary": "The barriers were compared with published measurements on 249 pairs, whatever face was measured and with a pair's two barriers related by its measured gap, and were 0.45 eV off for electrons and 0.53 for holes (root mean square), with the largest misses on wide gaps. Their differences between two substrates under one metal beat predicting none, though for electrons only narrowly without the gaps of over 5 eV, but those between two metals on one substrate didn't: they were 0.44 eV off against 0.38, though 70% of those measured at 0.2 eV or more had the right sign. The works were compared with those of 62 pairs, mostly from liquid drops on ceramics or glass and then raised by 28% (the median by which the solid metals' calculated surface energies exceed their liquids' measured surface tensions), and were 0.76 J/m² too high on average, most of all on nitrides, SiC and diamond, and their differences were worse than predicting none (1.04 against 0.54 J/m²). The dipole is unchecked. Where two metals' barriers were calculated to differ by 0.65 eV or more, the measured difference was typically a third of that, so a ranking of metals is the calculation's, and may not hold in real contacts. The 25 electron barriers that were calculated at 0.6 eV or less, with 1.5 eV or more for holes, were 0.5 eV too low on average. About a fifth of the library was added after this comparison: most of its magnets, ordered alloys and semimetals, every crystal of over 24 atoms, and those with Pr, Nd or a noble gas. Eleven electron barriers with those metals, seven of them Cr's, were then 0.77 eV off, or 0.43 without Cr on BN, which was 2.2 eV too low. Three more were stopped unfinished.", "properties": {"electron barrier": {"bar": "missed, with an error in a change of substrate of 0.63 eV, against a bar of 0.40 and 1.31 for predicting no change", "least_change_taken_as_resolved": "0.65 eV"}, "hole barrier": {"bar": "missed, with an error in a change of substrate of 0.80 eV, against a bar of 0.40 and 1.71 for predicting no change", "least_change_taken_as_resolved": "0.8 eV"}}, "failed": {"a barrier's change between two metals on one substrate": "an error of 0.44 eV, against a bar of 0.40 and 0.38 for predicting no change", "work of separation": "an error in a change of 1.04 J/m², against a bar of 0.45 and 0.54 for predicting no change"}}, "known_limit": "Against measurements of liquid metals on crystals with a gap, this method's works of separation did worse than predicting no change. They are those of ideal, clean faces, and can be many times the measured ones, above all on diamond, SiC and nitrides.", "warnings": ["Nothing tests how far the two crystals would react in time, or whether this interface could be grown. Other faces, endings or oxygen contents can give very different values."], "caution": "Some of these results are doubtful; see the notes after them.", "substrate": {"formula": "La2O2Se", "space_group": "P-3m1", "lattice_lengths_A": [4.074, 4.074, 7.153], "face": "(01-11)", "cells_in_the_ending": 1, "outer_planes_before_relaxing": "O, La₂Se at 0.9 Å, O at 1.8 Å", "on_the_relaxed_bare_face": "each element's outermost atom lies at a depth of 0.0 Å for O, 0.5 Å for Se and 0.5 Å for La", "hse06_gap_eV": 3.26, "r2scan_rvv10_gap_without_spin_orbit_coupling_eV": 2.71, "spin_orbit_coupling_included": true, "bare_ionisation_energy_eV": 5.08, "bare_electron_affinity_eV": 1.82}, "film": {"formula": "YSi2", "space_group": "P6/mmm", "lattice_lengths_A": [4.067, 4.067, 3.975], "face": "(10-10)", "cells_in_the_ending": 1, "outer_planes_before_relaxing": "Si, Y at 1.2 Å, Si at 2.3 Å", "on_the_relaxed_bare_face": "each element's outermost atom lies at a depth of 0.0 Å for Si and 1.1 Å for Y", "note": "The lattice lengths are the unstrained crystal's, and the bare levels the strained film's.", "bare_work_function_eV": 4.57}, "fit": "4 cells of YSi₂(10-10) on 2 of La₂O₂Se(01-11), with [1-210] along [2-1-10], in 65.0 Å² and 108 atoms; the film is strained by +0.3% and +0.2% in the plane and −0.1% along its normal", "values": {"electron_barrier_eV": 1.16, "hole_barrier_eV": 2.1, "work_of_separation_J_per_m2": 0.75, "shortest_distance_across_A": 1.82, "interface_dipole_eV": 1.59}, "standard_errors": {}, "definitions": {"electron_barrier_eV": "The substrate's conduction edge less the Fermi level.", "hole_barrier_eV": "The Fermi level less the substrate's valence edge.", "work_of_separation_J_per_m2": "The energy to part the interface into two relaxed slabs, with the film still strained.", "shortest_distance_across_A": "The shortest distance between an atom of the substrate and one of the film.", "interface_dipole_eV": "How far joining raises the film's levels against the substrate's, from where a common vacuum level puts them."}, "search": ["the learned potential PET-MAD, with D3's dispersion, relaxed 32 placings, and has a work of separation of 0.83 J/m² for this one", "La₂O₂Se ends, before relaxing and in one cell of its face, in O, La₂Se at 0.9 Å, O at 1.8 Å", "YSi₂ ends, before relaxing and in one cell of its face, in Si, Y at 1.2 Å, Si at 2.3 Å"], "other_endings": [], "bonding": "shortest distance across 1.82 Å (Si–O, the film's atom first); contacts within 1.17 times their covalent radii and 0.7 Å of both atoms' shortest: Si–O 1.5 per nm² at 1.82 Å, Y–O 1.5 per nm² at 2.20 Å, Y–Se 1.5 per nm² at 3.01 Å, Si–La 7.7 per nm² at 3.11–3.51 Å", "structure": {"cell_A": [[4.074, 0.0, 0.0], [0.0, 15.951, 0.0], [0.0, 0.0, 46.08]], "symbols": "O La Se La O O La Se La O O La Se La O O La Se La O O La Se La O O La Se La O O La Se La O O La Se La O O La Se La O O La Se La O O La Se La O O La Se La O Si Y Si Si Y Si Si Y Si Si Y Si Si Y Si Si Y Si Si Y Si Si Y Si Si Y Si Si Y Si Si Y Si Si Y Si Si Y Si Si Y Si Si Y Si Si Y Si", "substrate_atoms": 60, "positions_from_the_learned_potential_A": [[4.07, 3.3, 7.04], [2.03, 2.24, 7.56], [2.03, 7.75, 7.52], [4.07, 5.4, 7.95], [2.04, 4.38, 8.72], [2.04, 1.72, 9.9], [4.07, 0.64, 10.66], [4.07, 6.25, 10.85], [2.04, 3.86, 11.02], [0.0, 2.79, 11.74], [4.07, 0.16, 13.07], [0.0, 7.05, 13.85], [2.04, 4.68, 13.99], [4.07, 2.31, 14.13], [2.04, 1.23, 14.91], [4.07, 6.58, 16.23], [2.04, 5.49, 17.01], [0.0, 3.12, 17.15], [2.04, 0.75, 17.3], [2.04, 7.64, 18.07], [2.04, 5.04, 19.43], [4.07, 3.94, 20.2], [2.04, 1.62, 20.38], [2.04, 7.18, 20.44], [0.0, 6.13, 21.27], [0.0, 3.48, 22.62], [2.04, 2.39, 23.43], [0.0, 0.0, 23.41], [0.0, 5.63, 23.64], [2.04, 4.63, 24.45], [2.03, 11.28, 7.04], [4.07, 10.21, 7.56], [4.07, 15.73, 7.52], [2.03, 13.38, 7.95], [4.07, 12.36, 8.72], [4.07, 9.69, 9.9], [2.03, 8.61, 10.66], [2.03, 14.23, 10.85], [4.07, 11.84, 11.02], [2.04, 10.76, 11.74], [2.04, 8.14, 13.07], [2.04, 15.03, 13.85], [0.0, 12.66, 13.99], [2.04, 10.29, 14.13], [0.0, 9.2, 14.91], [2.04, 14.55, 16.23], [0.0, 13.47, 17.01], [2.04, 11.1, 17.15], [4.07, 8.73, 17.3], [0.0, 15.62, 18.07], [0.0, 13.02, 19.39], [2.04, 11.98, 20.1], [0.0, 9.54, 20.22], [0.0, 15.19, 20.47], [2.04, 14.08, 21.25], [2.04, 11.45, 22.42], [0.0, 10.33, 23.04], [2.04, 8.12, 23.63], [2.04, 13.59, 23.62], [0.0, 12.39, 24.21], [2.04, 6.45, 39.04], [0.01, 4.46, 37.96], [2.05, 6.46, 36.77], [0.01, 6.46, 35.57], [2.05, 4.46, 34.37], [0.01, 6.45, 33.26], [2.05, 6.46, 32.09], [0.01, 4.45, 30.97], [2.06, 6.52, 29.78], [0.02, 6.27, 28.66], [2.04, 4.59, 26.66], [4.07, 6.83, 26.48], [2.04, 10.44, 39.04], [0.01, 8.45, 37.96], [2.05, 10.45, 36.77], [0.01, 10.44, 35.57], [2.05, 8.45, 34.37], [0.01, 10.44, 33.26], [2.05, 10.45, 32.09], [0.01, 8.46, 30.98], [2.05, 10.33, 29.69], [0.01, 10.42, 28.37], [2.03, 8.99, 26.44], [0.01, 11.56, 25.84], [2.04, 14.43, 39.04], [0.01, 12.44, 37.96], [2.05, 14.44, 36.77], [0.01, 14.43, 35.57], [2.05, 12.44, 34.37], [0.01, 14.43, 33.26], [2.05, 14.43, 32.09], [0.01, 12.41, 30.94], [2.04, 14.51, 29.82], [0.0, 14.56, 28.67], [2.04, 12.54, 27.74], [0.01, 14.23, 26.4], [2.04, 2.47, 39.04], [0.01, 0.47, 37.96], [2.05, 2.47, 36.77], [0.01, 2.47, 35.57], [2.05, 0.47, 34.37], [0.01, 2.47, 33.26], [2.05, 2.47, 32.09], [0.01, 0.52, 30.97], [2.05, 2.52, 29.71], [0.01, 2.67, 28.48], [2.04, 0.49, 27.43], [0.0, 2.34, 26.21]], "relaxed_positions_A": [[4.07, 3.3, 7.04], [2.03, 2.24, 7.56], [2.03, 7.75, 7.52], [4.07, 5.4, 7.95], [2.04, 4.38, 8.72], [2.04, 1.72, 9.9], [4.07, 0.64, 10.66], [4.07, 6.25, 10.85], [2.04, 3.86, 11.02], [0.0, 2.79, 11.74], [4.07, 0.16, 13.07], [0.0, 7.05, 13.85], [2.04, 4.68, 13.99], [4.07, 2.31, 14.13], [2.04, 1.23, 14.91], [4.07, 6.58, 16.23], [2.04, 5.49, 17.01], [0.0, 3.12, 17.15], [2.04, 0.75, 17.3], [2.04, 7.64, 18.07], [2.04, 5.02, 19.41], [4.08, 3.91, 20.2], [2.04, 1.58, 20.37], [2.04, 7.15, 20.46], [0.0, 6.1, 21.25], [0.0, 3.45, 22.6], [2.04, 2.36, 23.45], [0.0, -0.01, 23.45], [0.0, 5.59, 23.65], [2.04, 4.59, 24.45], [2.03, 11.28, 7.04], [4.07, 10.21, 7.56], [4.07, 15.73, 7.52], [2.03, 13.38, 7.95], [4.07, 12.36, 8.72], [4.07, 9.69, 9.9], [2.03, 8.61, 10.66], [2.03, 14.23, 10.85], [4.07, 11.84, 11.02], [2.04, 10.76, 11.74], [2.04, 8.14, 13.07], [2.04, 15.03, 13.85], [0.0, 12.66, 13.99], [2.04, 10.29, 14.13], [0.0, 9.2, 14.91], [2.04, 14.55, 16.23], [0.0, 13.47, 17.01], [2.04, 11.1, 17.15], [4.07, 8.73, 17.3], [0.0, 15.62, 18.07], [0.0, 13.0, 19.39], [2.04, 11.95, 20.14], [0.0, 9.52, 20.24], [0.0, 15.16, 20.5], [2.04, 14.06, 21.27], [2.04, 11.42, 22.45], [0.0, 10.3, 23.09], [2.04, 8.05, 23.6], [2.04, 13.57, 23.68], [0.0, 12.37, 24.22], [2.04, 6.44, 39.06], [0.0, 4.45, 37.98], [2.04, 6.45, 36.79], [0.0, 6.45, 35.59], [2.04, 4.45, 34.39], [0.0, 6.44, 33.28], [2.04, 6.45, 32.11], [0.01, 4.42, 31.04], [2.04, 6.52, 29.83], [0.01, 6.3, 28.69], [2.04, 4.57, 26.65], [4.08, 6.82, 26.5], [2.04, 10.43, 39.06], [0.0, 8.44, 37.98], [2.04, 10.44, 36.79], [0.0, 10.43, 35.59], [2.04, 8.44, 34.39], [0.0, 10.43, 33.28], [2.04, 10.44, 32.11], [0.01, 8.47, 31.02], [2.04, 10.29, 29.74], [0.01, 10.41, 28.31], [2.04, 8.98, 26.46], [0.0, 11.6, 25.87], [2.04, 14.42, 39.06], [0.0, 12.43, 37.98], [2.04, 14.43, 36.79], [0.0, 14.42, 35.59], [2.04, 12.43, 34.39], [0.0, 14.42, 33.28], [2.04, 14.42, 32.11], [0.01, 12.4, 31.0], [2.04, 14.51, 29.85], [0.01, 14.49, 28.73], [2.04, 12.53, 27.79], [0.0, 14.24, 26.46], [2.04, 2.46, 39.06], [0.0, 0.46, 37.98], [2.04, 2.46, 36.79], [0.0, 2.46, 35.59], [2.04, 0.46, 34.39], [0.0, 2.46, 33.28], [2.04, 2.46, 32.11], [0.01, 0.49, 31.01], [2.04, 2.49, 29.79], [0.01, 2.73, 28.52], [2.04, 0.43, 27.52], [0.0, 2.29, 26.28]], "largest_force_eV_per_A": 0.022}, "notes_on_the_results": {"warnings": ["The joined cell has rearranged, moving an atom of Si in YSi₂ by 1.2 Å, and another search could end elsewhere."]}, "run_times": ["structure search with the learned potential PET-MAD and D3 (108 atoms): 130 s on 16 vCPUs (AMD EPYC).", "r²SCAN+rVV10 potentials and edges of a bulk crystal in our DFT code (5 atoms): 5 s on 16 vCPUs (AMD EPYC).", "HSE06 band edges of a bulk crystal in our DFT code (5 atoms): 7 s on 16 vCPUs (AMD EPYC).", "r²SCAN+rVV10 relaxation of a slab in our DFT code, 3 runs (48 to 108 atoms): 77 to 605 s each on 16 vCPUs (Intel Xeon).", "r²SCAN+rVV10 single point of a slab in our DFT code, 3 runs (48 to 108 atoms): 40 to 190 s each on 16 vCPUs (Intel Xeon)."]}